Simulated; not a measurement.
{"series": "Ordered monolayers: R–SH → RS* + ½ H₂; bare Ru(0001); 2.65 molecules per nm²", "what_changes": "the tail", "about": "These values are gathered from the members' own records, and the series may have further members that aren't given here. A pair of members is compared in the methods that have both. The methods disagree on it if two put it in opposite orders, each by more than any stated margin, and it's otherwise too close to tell if one is within that margin. Signs are counted likewise. A percentage is null where the mean size is within the margin. Agreement between methods doesn't show that they're right.", "quantities": [{"quantity": "the energy of the equation, per molecule, in eV", "methods_and_checks": ["Plane-wave PAW DFT in VASP 6.6.1, at 0 K with no vibrations. rev-vdW-DF2 relaxed the structures, and r²SCAN+rVV10, optB88-vdW and BEEF-vdW are single points on those. These calculations missed our marks against measured monolayers, as their changes of work function are off by 69 to 87%, mostly too negative, and their energies are unchecked. A second, harder search of 55 random layers found a packing over 0.1 eV lower for 3 of them, by up to 0.3 eV (16%). It moved their changes of work function, which depend strongly on the packing, by about 0.14 eV (12%) on average, and by up to 1.6 eV."], "members": [{"member": "R = 1H,1H,2H,2H-perfluorohexyl", "rev-vdW-DF2": -2.66, "r²SCAN+rVV10": -2.95, "optB88-vdW": -2.78, "BEEF-vdW": -2.28}, {"member": "R = pentafluorophenyl", "note": "A ring has leant over, and binds the metal through its own carbons, so its values are unlike an upright layer's, which in BEEF-vdW is often the lower.", "rev-vdW-DF2": -3.02, "r²SCAN+rVV10": -3.3, "optB88-vdW": -2.9, "BEEF-vdW": -2.15}, {"member": "R = 1H,1H,2H,2H-perfluorodecyl", "rev-vdW-DF2": -2.87, "r²SCAN+rVV10": -3.19, "optB88-vdW": -3.19, "BEEF-vdW": -2.65}], "agreement": {"margin": 0.1, "all methods": {"on_each_member's_sign": {"agree": 3, "disagree": 0}, "on_each_pair's_order": {"agree": 1, "disagree": 2}}, "r²SCAN+rVV10 against rev-vdW-DF2": {"on_each_member's_sign": {"agree": 3, "disagree": 0}, "on_each_pair's_order": {"agree": 3, "disagree": 0}, "mean_difference": -0.297, "mean_absolute_difference_as_percent_of_the_mean_size": 10.4, "mean_absolute_difference_in_changes_between_members_as_percent_of_their_mean_size": 11.1}, "optB88-vdW against rev-vdW-DF2": {"on_each_member's_sign": {"agree": 3, "disagree": 0}, "on_each_pair's_order": {"agree": 2, "disagree": 1}, "mean_difference": -0.107, "mean_absolute_difference_as_percent_of_the_mean_size": 6.5, "mean_absolute_difference_in_changes_between_members_as_percent_of_their_mean_size": 122.2}, "BEEF-vdW against rev-vdW-DF2": {"on_each_member's_sign": {"agree": 3, "disagree": 0}, "on_each_pair's_order": {"agree": 1, "disagree": 2}, "mean_difference": 0.49, "mean_absolute_difference_as_percent_of_the_mean_size": 17.2, "mean_absolute_difference_in_changes_between_members_as_percent_of_their_mean_size": 180.6}}}, {"quantity": "the change of work function, in eV", "methods_and_checks": ["Plane-wave PAW DFT in VASP 6.6.1, at 0 K with no vibrations. rev-vdW-DF2 relaxed the structures, and r²SCAN+rVV10, optB88-vdW and BEEF-vdW are single points on those. These calculations missed our marks against measured monolayers, as their changes of work function are off by 69 to 87%, mostly too negative, and their energies are unchecked. A second, harder search of 55 random layers found a packing over 0.1 eV lower for 3 of them, by up to 0.3 eV (16%). It moved their changes of work function, which depend strongly on the packing, by about 0.14 eV (12%) on average, and by up to 1.6 eV."], "members": [{"member": "R = 1H,1H,2H,2H-perfluorohexyl", "rev-vdW-DF2": -0.32, "r²SCAN+rVV10": -0.32, "optB88-vdW": -0.28, "BEEF-vdW": -0.16}, {"member": "R = pentafluorophenyl", "note": "A ring has leant over, and binds the metal through its own carbons, so its values are unlike an upright layer's, which in BEEF-vdW is often the lower.", "rev-vdW-DF2": 0.28, "r²SCAN+rVV10": 0.3, "optB88-vdW": 0.35, "BEEF-vdW": 0.52}, {"member": "R = 1H,1H,2H,2H-perfluorodecyl", "rev-vdW-DF2": -1.03, "r²SCAN+rVV10": -1.02, "optB88-vdW": -0.99, "BEEF-vdW": -0.86}], "agreement": {"margin": 0.3, "all methods": {"on_each_member's_sign": {"agree": 1, "disagree": 0, "too_close_to_tell": 2}, "on_each_pair's_order": {"agree": 3, "disagree": 0}}, "r²SCAN+rVV10 against rev-vdW-DF2": {"on_each_member's_sign": {"agree": 2, "disagree": 0, "too_close_to_tell": 1}, "on_each_pair's_order": {"agree": 3, "disagree": 0}, "mean_difference": 0.01, "mean_absolute_difference_as_percent_of_the_mean_size": 1.8, "mean_absolute_difference_in_changes_between_members_as_percent_of_their_mean_size": 1.5}, "optB88-vdW against rev-vdW-DF2": {"on_each_member's_sign": {"agree": 1, "disagree": 0, "too_close_to_tell": 2}, "on_each_pair's_order": {"agree": 3, "disagree": 0}, "mean_difference": 0.05, "mean_absolute_difference_as_percent_of_the_mean_size": 9.2, "mean_absolute_difference_in_changes_between_members_as_percent_of_their_mean_size": 2.3}, "BEEF-vdW against rev-vdW-DF2": {"on_each_member's_sign": {"agree": 1, "disagree": 0, "too_close_to_tell": 2}, "on_each_pair's_order": {"agree": 3, "disagree": 0}, "mean_difference": 0.19, "mean_absolute_difference_as_percent_of_the_mean_size": 35.0, "mean_absolute_difference_in_changes_between_members_as_percent_of_their_mean_size": 6.1}}}]}